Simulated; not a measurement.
{"formula": "TiAt2", "space_group": "P-3m1", "property": "orbital make-up of the electronic states", "method": {"name": "r²SCAN+rVV10, with Löwdin's projections of the states", "program": "our DFT code", "known_error": "In our tests on 61 crystals, our DFT code and VASP agreed within 0.05 eV on a centre and 1 point on a share nine times in ten, but another choice of orbitals often changes a share by 10 to 60% of itself, and typically moves a centre by 0.1 eV, or by 0.3 for an early metal's d and 0.7 for a metal's p."}, "notes": ["Our DFT code projects the states on free atoms' orbitals, made orthogonal by Löwdin's method, and our own script averages over energy, so counts and shares are approximate.", "A shell's centre is the mean energy of the middle 80% of its filled states, over all its element's atoms, and its marks are the means around their 10% and 90% points. Its count includes its share of the bonds, so a formally empty shell has one too.", "Energies are from the valence-band top, and states are counted down to −17 eV. A shell may have gaps between its marks, so its centre is a mean and needn't be a level. Weight in a distant band can pull a mark far out, and the centre too.", "The shares of the highest filled and the lowest empty state are means over any states that are degenerate with them. Those within 0.3 eV can differ, since a flatter band nearby can outweigh that state.", "The rest of the states lies in shells that aren't named, such as most elements' outer s, or in no orbital, as between the atoms. Most metals' empty p shells aren't projected on, so their neighbours' counts and shares take in part of that weight.", "These states are calculated without spin–orbit coupling, which would split At 6p.", "The remaining notes are on the crystal's structure and ground state.", "Nearly all the compounds of At from which the hull is built are copies of like elements' compounds, so a missing competing phase is likelier than usual.", "Spin–orbit coupling, left out unless a result names it, is strong in At. In our r²SCAN tests it raised four astatides' formation energies by 0.2 eV per At atom, lowered KAtF₄'s by as much, and narrowed the astatides' gaps by up to 0.9 eV.", "A non-collinear magnetic order, of which none was calculated, may be lower.", "Without a U, the gap in r²SCAN+rVV10 of a compound with moments on an open d shell can be several times too narrow.", "r²SCAN+rVV10 can choose the wrong magnetic order, or give one to a crystal that really has none."], "caution": "The crystal's structure or ground state is in some doubt; see the notes after the results.", "values": {"filled_shells": {"Ti 3d": {"electrons_per_atom": 2.8, "centre_eV": -1.15, "lower_mark_eV": -3.9, "upper_mark_eV": -0.1}, "At 6p": {"electrons_per_atom": 5.3, "centre_eV": -3.51, "lower_mark_eV": -4.9, "upper_mark_eV": -2.4}}, "shares_within_0.3_eV_of_the_valence_band_top_percent": {"Ti 3d": 89, "At 6p": 10, "the rest": 2}, "shares_within_0.3_eV_of_the_conduction_band_bottom_percent": {"Ti 3d": 92, "At 6p": 5, "the rest": 4}, "shares_of_the_highest_filled_state_percent": {"Ti 3d": 83, "At 6p": 16, "the rest": 1}, "shares_of_the_lowest_empty_state_percent": {"Ti 3d": 92, "At 6p": 3, "the rest": 5}}, "structure": {"cell": {"a": 4.233, "c": 6.988}, "sites": [["Ti", "1a", 0, 0, 0], ["At", "2d", "1/3", "2/3", 0.2485]], "relaxed_in": "r²SCAN+rVV10", "starting_structure": "a guess, made by putting other elements into another crystal's structure, with its cell estimated from like compounds, by learned potentials and a fit to DFT's volumes"}, "ground_state": {"method": "r²SCAN+rVV10", "program": "our DFT code", "energy_above_hull_meV_per_atom": 0, "magnetic_order": "antiferromagnetic"}, "notes_on_the_results": {"notes": ["The remaining notes are on the crystal's structure and ground state.", "In its magnetic order, a distortion strains the crystal by up to 0.2%, which is averaged out in the structure that is given."]}, "run_times": {"this_property": ["Our DFT code, r²SCAN+rVV10 single point with density of states (6 atoms, 140 k-points, 832-point k-mesh for the density of states, spin-polarised): 44 s on 16 vCPUs (Intel Xeon)."]}}